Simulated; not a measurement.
{"formula": "YCm4N5", "space_group": "I4/m", "property": "magnetic ground state among collinear orders", "method": {"name": "r²SCAN", "program": "dft", "known_error": "On compounds of Ce, Yb and the actinides in our tests, it told rightly whether a magnet has a net moment or is an antiferromagnet in 29 of 41, and gave moments to 30 of 43 that have no magnetic order."}, "notes": ["The moments are spins alone, and a site's is that within a sphere whose radius is about 0.4 of its atom's shortest bond.", "A label such as N1 counts that element's sites, in the structure's order.", "The values with spin–orbit coupling rest on a further run, with no atom moved and the spins started along c. All the others leave it out.", "The polarisation is averaged over about 0.1 eV.", "Nearly all the compounds of Cm from which the hull is built are copies of like elements' compounds, so a missing competing phase is likelier than usual.", "r²SCAN can choose the wrong magnetic order in a metal."], "caution": "Some of these results are doubtful; see the notes after them.", "structure": {"cell": {"a": 7.92, "c": 5.008}, "sites": [["Y", "2a", 0, 0, 0], ["Cm", "8h", 0.2009, 0.3995, 0], ["N", "2b", 0, 0, 0.5], ["N", "8h", 0.099, 0.7045, 0]], "relaxed_in": "r²SCAN", "starting_structure": "a guess, made by putting other elements into another crystal's structure, with its cell estimated from like compounds, by learned potentials and a fit to DFT's volumes"}, "values": {"magnetic_order": "ferromagnetic", "kind_of_order_is_decided_in_this_method": true, "net_moment_μB_per_formula_unit": 27.99, "magnetisation_T": 2.08, "site_moments_μB": {"Y": 0.06, "Cm": 6.49, "N1": -0.1, "N2": -0.13}, "spin_polarisation_at_fermi_level_percent": 63, "with_spin_orbit": {"sizes_of_spin_moments_μB": {"Cm": 6.29}, "net_spin_moment_μB_per_formula_unit": 27.25}, "without_it_on_the_same_k_points": {"sizes_of_spin_moments_μB": {"Cm": 6.49}, "net_spin_moment_μB_per_formula_unit": 27.98}, "list_of_orders": [{"order": "parallel spins", "energy_meV_per_magnetic_atom": 0}, {"order": "spins opposed in 2/3 of the Cm–Cm pairs at 3.54 Å, none at 5.01 Å and 7/10 at 6.13 Å", "energy_meV_per_magnetic_atom": 15.8}, {"order": "spins opposed in 1/3 of the Cm–Cm pairs at 3.54 Å, 2/5 at 5.01 Å and 65% at 6.13 Å", "energy_meV_per_magnetic_atom": 16.8}, {"order": "spins opposed in 4/9 of the Cm–Cm pairs at 3.54 Å, 2/5 at 5.01 Å and 7/10 at 6.13 Å", "energy_meV_per_magnetic_atom": 22}, {"order": "spins opposed in half of the Cm–Cm pairs at 3.54 Å, all at 5.01 Å and half at 6.13 Å", "energy_meV_per_magnetic_atom": 41}]}, "ground_state": {"method": "r²SCAN", "program": "dft", "energy_above_hull_meV_per_atom": 8}, "notes_on_the_results": {"notes": ["By their coarse meshes of k-points, the list's energies can be several meV off.", "The pairs that N bridges at over 140° are Cm–N–Cm at 5.01 Å (178 to 180°).", "This is the lowest state found from 11 collinear starts. The list's distances and energies, per Cm, are from rougher runs with fewer k-points, on the structure relaxed from parallel spins. With the two compared states relaxed and with the full k-points, the best other state lies 15.4 meV per Cm higher. The list leaves out further states, from +25 up.", "The minority spin has a gap of 1.34 eV, with the Fermi level within 0.05 eV of its upper edge."]}}